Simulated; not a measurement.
{"formula": "La4GeSi3", "space_group": "Pmm2", "property": "Bader charges", "method": {"name": "r²SCAN, with Bader's analysis of the density", "program": "our DFT code", "known_error": "In our tests on over 100 crystals, our DFT code's and VASP's mean charges of an element differed by 0.01 e in the median, and by about 0.3 e at most, in perchlorates, where our DFT code's match a calculation with all the electrons."}, "notes": ["Sites are numbered by element in the order of the structure's list, and are given only where an element's atoms differ by 0.05 e or more.", "A Bader charge is not an oxidation state: in a salt it's usually smaller, and in an alloy it also counts how the atoms share the space.", "Our own script averages the atoms' charges, and gives any maximum of the density on a bond between two like atoms of a non-metal or metalloid to those atoms.", "Electrons between the atoms, as in an electride, count as an atom's unless the density has a maximum there.", "The remaining notes are on the crystal's structure and ground state.", "r²SCAN can give a metal moments that are too large, or that the real one lacks, and can choose the wrong order."], "values": {"mean_charges_e": {"La": 1.21, "Ge": -1.26, "Si": -1.19}, "charges_of_unlike_sites_e": {"Si1": -1.21, "Si2": -1.15, "Si3": -1.21}, "mean_basin_volumes_Å3": {"La": 25.6, "Ge": 27.2, "Si": 26.6}}, "structure": {"cell": {"a": 4.03, "b": 4.565, "c": 11.39}, "sites": [["La", "1a", 0, 0, 0], ["La", "1b", 0, 0.5, 0.4975], ["La", "1c", 0.5, 0, 0.2822], ["La", "1d", 0.5, 0.5, 0.7831], ["Ge", "1a", 0, 0, 0.7099], ["Si", "1b", 0, 0.5, 0.2063], ["Si", "1c", 0.5, 0, 0.5704], ["Si", "1d", 0.5, 0.5, 0.0748]], "relaxed_in": "r²SCAN", "starting_structure": "a guess, made by putting other elements into another crystal's structure, and relaxing or resizing it with learned potentials"}, "ground_state": {"method": "r²SCAN", "program": "our DFT code", "energy_above_hull_meV_per_atom": 15, "magnetic_order": "ferrimagnetic"}, "run_times": {"this_property": ["Our DFT code, r²SCAN single point with Bader charges (8 atoms, 504 k-points, spin-polarised): 49 s on 16 vCPUs (AMD EPYC)."]}}